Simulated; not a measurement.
{"material": "amorphous As₂₂S₆₃.₂Te₁₄.₈", "family": "chalcogenide glasses", "design": {"Ge": 0, "As": 22, "Sb": 0, "Si": 0, "Ga": 0, "chalcogens": {"S": 81, "Te": 19}}, "nominal_atomic_percent": {"As": 22, "S": 63.18, "Te": 14.82}, "method": "One small cell of this glass, which a learned potential quenched from the melt. r²SCAN-D3 in the DFT code relaxed the atoms without spin, in a cell whose volume the potential had set, and HSE06 was run on the result. A gap lies between a cell's highest filled and lowest empty levels at Γ. The gap without tail states leaves about four orbitals per hundred atoms out of each band. The formation energy is from the elements' crystals, with no correction. The quench is many orders of magnitude faster than any real melt's, and the glass has no hydrogen or pores, so a deposited film may be denser or lighter. This composition may crystallise or unmix when it is really melted. In tests r²SCAN-D3 lowered the potential's resting cells by 20 to 75 meV/atom, so the potential's structures are approximate.", "check_against_measurements": "None of these values has been checked against measurements.", "atoms_in_the_cell": {"As": 18, "S": 52, "Te": 12}, "shows_crystalline_order": false, "formation_energy_ev_per_atom": 0.011, "r2scan_gap_ev": 1.17, "r2scan_gap_without_tail_states_ev": 1.868, "hse06_gap_ev": 1.7, "hse06_gap_without_tail_states_ev": 2.455, "relaxation": {"converged": true, "steps": 40, "energy_change_ev": -5.045, "largest_force_left_ev_per_angstrom": 0.037}, "structure_from_the_learned_potential": {"cubic_cell_side_angstrom": 13.225, "positions_angstrom": {"As": [[1.979, 6.376, 2.096], [7.608, 7.273, 9.743], [9.865, 12.325, 4.325], [8.55, 5.888, 2.931], [0.745, 9.578, 2.344], [6.358, 1.13, 4.203], [5.285, 4.75, 10.056], [11.689, 11.862, 0.878], [7.155, 11.955, 10.872], [5.954, 4.671, 4.777], [2.805, 3.925, 5.744], [1.83, 7.163, 6.963], [8.005, 4.158, 8.04], [5.165, 11.746, 6.338], [12.917, 7.37, 9.722], [1.868, 6.296, 12.125], [12.358, 9.356, 7.101], [0.053, 2.887, 8.667]], "S": [[0.501, 1.198, 5.825], [8.031, 10.958, 4.314], [8.007, 0.457, 12.113], [3.462, 9.516, 4.307], [10.955, 4.683, 1.416], [2.919, 7.631, 0.434], [9.2, 0.226, 2.432], [0.232, 11.191, 12.799], [11.9, 10.44, 2.65], [10.241, 11.515, 11.153], [0.774, 4.749, 5.069], [12.065, 11.561, 6.647], [0.181, 5.56, 6.885], [10.54, 1.786, 2.515], [8.214, 10.247, 2.408], [1.27, 4.845, 0.581], [10.152, 10.582, 12.972], [4.949, 12.394, 11.178], [9.999, 0.295, 11.548], [6.879, 9.299, 9.017], [5.414, 1.917, 6.154], [5.69, 1.312, 0.925], [7.105, 13.096, 8.878], [10.296, 6.134, 0.141], [12.892, 4.069, 10.583], [0.009, 7.44, 2.471], [3.612, 5.772, 6.835], [8.414, 6.683, 0.788], [4.046, 0.465, 6.715], [4.149, 11.439, 4.275], [9.092, 0.541, 5.919], [0.925, 0.452, 3.943], [10.126, 8.87, 7.043], [1.915, 7.339, 9.212], [4.639, 1.095, 2.659], [4.243, 3.764, 11.865], [1.433, 9.732, 4.538], [9.754, 7.666, 3.676], [5.891, 6.671, 11.131], [7.304, 3.669, 10.141], [10.073, 4.992, 8.551], [9.84, 2.987, 0.944], [6.473, 6.524, 3.544], [2.305, 3.073, 8.884], [0.012, 7.594, 11.957], [3.912, 4.347, 3.813], [3.771, 10.704, 7.781], [6.63, 11.073, 1.384], [12.557, 9.589, 9.342], [6.882, 6.171, 7.867], [7.203, 3.165, 3.604], [0.428, 1.475, 0.492]], "Te": [[9.019, 12.173, 7.754], [4.908, 8.557, 7.831], [1.039, 12.448, 7.135], [3.934, 10.348, 11.999], [6.192, 9.183, 13.086], [5.824, 3.699, 0.43], [1.108, 2.493, 2.579], [10.123, 6.752, 5.888], [13.044, 0.488, 9.882], [1.906, 12.762, 0.351], [10.469, 3.782, 10.61], [2.466, 1.138, 10.364]]}}, "structure_relaxed_by_dft": {"cubic_cell_side_angstrom": 13.225, "positions_angstrom": {"As": [[1.473, 6.019, 2.079], [7.357, 7.036, 9.77], [9.282, 12.441, 3.821], [8.499, 6.479, 3.522], [1.013, 9.34, 2.297], [6.346, 1.586, 4.593], [5.689, 4.112, 10.306], [12.287, 12.078, 1.469], [6.997, 11.965, 10.496], [5.729, 5.062, 5.228], [2.685, 3.669, 5.701], [2.265, 6.765, 6.919], [8.892, 4.082, 9.123], [5.007, 11.804, 6.267], [0.21, 7.663, 9.81], [2.39, 6.277, 12.235], [12.534, 9.343, 7.216], [12.654, 2.732, 8.751]], "S": [[12.711, 0.764, 4.54], [7.07, 11.789, 3.617], [7.487, 0.407, 12.022], [3.788, 9.32, 4.031], [10.817, 4.956, 1.518], [3.163, 7.125, 0.97], [8.844, 1.116, 2.659], [0.26, 11.161, 13.006], [12.555, 10.554, 3.136], [10.197, 11.703, 12.008], [0.569, 4.582, 5.279], [11.44, 11.063, 6.289], [0.18, 5.763, 6.907], [10.798, 1.827, 2.246], [7.117, 10.047, 2.599], [1.088, 4.788, 0.202], [10.331, 11.071, 0.717], [4.857, 12.378, 11.076], [9.531, 0.425, 11.846], [7.018, 8.943, 8.644], [5.296, 1.986, 6.599], [5.489, 1.345, 1.549], [6.956, 12.971, 8.517], [9.808, 6.369, 0.497], [0.503, 4.162, 10.153], [12.98, 7.497, 1.871], [3.233, 4.792, 7.553], [7.898, 6.556, 1.297], [3.819, 0.556, 6.455], [3.829, 11.343, 4.247], [9.186, 0.288, 5.86], [1.255, 0.349, 3.46], [10.719, 7.996, 7.174], [2.307, 7.781, 8.913], [4.45, 1.434, 3.303], [4.481, 3.563, 12.144], [1.841, 8.674, 4.336], [9.655, 8.394, 3.719], [5.248, 6.404, 10.279], [7.787, 4.126, 11.152], [10.448, 5.672, 9.562], [10.595, 2.986, 0.639], [6.358, 6.963, 4.111], [1.275, 1.943, 7.754], [0.993, 8.086, 11.89], [3.76, 5.034, 4.151], [3.84, 10.425, 7.604], [7.118, 10.53, 0.547], [12.618, 9.789, 9.481], [7.681, 5.609, 7.98], [7.124, 3.633, 4.066], [0.477, 1.463, 0.048]], "Te": [[9.046, 11.79, 7.532], [5.378, 8.734, 6.844], [12.955, 13.061, 6.714], [3.701, 10.277, 11.447], [5.838, 8.876, 12.645], [5.88, 3.662, 0.91], [1.573, 2.26, 2.036], [11.402, 7.27, 4.971], [12.471, 0.533, 10.228], [2.014, 12.828, 12.741], [11.767, 4.85, 11.368], [1.994, 0.4, 9.897]]}}, "run_times": ["a learned potential's quench at 0.5 K/ps in LAMMPS, 4 melts to a run, 4 runs (399 to 401 atoms): 7,306 to 7,444 s each on 4 vCPUs (AMD EPYC).", "a learned potential's quench of 6 small cells in LAMMPS (81 atoms): 334 s on 4 vCPUs (AMD EPYC).", "r²SCAN-D3 relaxation, 6 runs (81 to 82 atoms): 186 to 415 s each on 16 vCPUs (AMD EPYC).", "r²SCAN-D3 single point, 6 runs (81 to 82 atoms): 7 to 31 s each on 16 vCPUs (AMD EPYC, Intel Xeon).", "HSE06 single point, 6 runs (81 to 82 atoms): 17 to 54 s each on 16 vCPUs (AMD EPYC, Intel Xeon)."]}